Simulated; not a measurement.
{"formula": "Rb2AlTe3O12", "space_group": "R-3m", "property": "magnetic ground state among collinear orders", "method": {"name": "r²SCAN", "program": "dft", "known_error": "On oxides and halides that come out as metals without a U in our tests, it told rightly whether a magnet has a net moment or is an antiferromagnet in 25 of 44, and gave moments to 32 of 38 that have no magnetic order. Its competing phases and elements may have used any of our builds. Put on one zero, their energies agreed within 0.13 meV per atom in nine of ten, but about one magnetic run in fifty ended in another state."}, "notes": ["The moments are spins alone, and a site's is that within a sphere whose radius is about 0.4 of its atom's shortest bond.", "A label such as O1 counts that element's sites, in the structure's order.", "The values with spin–orbit coupling rest on a further run, with no atom moved and the spins started along c. All the others leave it out.", "Without a U, r²SCAN can turn an insulating oxide or halide with moments into a metal.", "r²SCAN can give a metal moments that are too large, or that the real one lacks, and can choose the wrong order."], "caution": "Some of these results are doubtful; see the notes after them.", "values": {"magnetic_order": "ferromagnetic", "kind_of_order_is_decided_in_this_method": false, "net_moment_μB_per_formula_unit": 1.0, "magnetisation_T": 0.046, "site_moments_μB": {"O1": 0.13}, "spin_polarisation_at_fermi_level_percent": -100, "whole_band_gap_of_the_insulating_spin_eV": 2.4, "with_spin_orbit": {"net_spin_moment_μB_per_formula_unit": 1.0}, "without_it_on_the_same_k_points": {"net_spin_moment_μB_per_formula_unit": 1.0}, "list_of_orders": [{"order": "parallel spins", "energy_meV_per_magnetic_atom": 0}, {"order": "no moments", "energy_meV_per_magnetic_atom": 11.6}]}, "structure": {"cell": {"a": 7.175, "c": 16.918}, "sites": [["Rb", "6c", 0, 0, 0.3686], ["Al", "3a", 0, 0, 0], ["Te", "9d", 0.5, 0, 0.5], ["O", "18h", 0.1275, 0.8725, 0.9399], ["O", "18h", 0.1315, 0.8685, 0.1944]], "relaxed_in": "r²SCAN", "starting_structure": "a guess, made by putting other elements into another crystal's structure, and relaxing or resizing it with learned potentials"}, "ground_state": {"method": "r²SCAN", "program": "dft", "energy_above_hull_meV_per_atom": 5}, "notes_on_the_results": {"notes": ["By their coarse meshes of k-points, the list's energies can be several meV off.", "The polarisation is averaged over about 0.1 eV, and is negative since it favours the minority spin.", "The magnetic order is undecided, since a rougher run with opposed spins, which are slight within the atomic spheres, ended near or below parallel spins and wasn't followed up. The values are for the lowest of the other states.", "No state is clearly lower than this one, of those found from seven collinear starts. The list's distances and energies, per magnetic atom, are from rougher runs with fewer k-points, on the structure relaxed from parallel spins. With the two compared states relaxed and with the full k-points, the best other state lies 11.6 meV per magnetic atom higher. One rougher run, whose opposed spins are slight within the atomic spheres, ended 3.1 meV per magnetic atom above parallel spins, and isn't counted among the other states. So parallel spins may lead by less or not at all. The atoms that count as magnetic here are half of the O.", "The ground state's Fermi level lies about 0.2 eV below a gap of about 1.9 eV, with 1 hole between them for every 18 atoms. It is a half-metal, with its gap in the majority spin."]}}